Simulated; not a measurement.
{"material": "Fm-3m Al(110) on Ia-3 Gd₂O₃(110)", "family": "metals on semiconductors and insulators", "design": {"substrate": "Gd2O3", "film": "Al", "fit": 1}, "method": "One abrupt interface between two stoichiometric slabs in vacuum, at 0 K, with the film strained to the substrate. Indices are on the axes of each space group's standard setting. Each crystal was relaxed beforehand in r²SCAN+rVV10 in VASP. The learned potential PET-MAD ranked its faces and endings, and with D3 chose the arrangement, and but for magnetic metals and some other magnets set the film's thinning and inner displacements and each slab's far face, which DFT holds as they are. r²SCAN+rVV10 in our DFT code (PAW, 480 eV, dipole correction) relaxed up to 6 Å on each side of the interface, and the same atoms of each slab alone, for up to three pairs of endings. The values are those of the pair with the highest work of separation less the cost of its two cuts, which is the potential's less what the bare slabs gain in DFT. Band edges are those of the unstrained bulk crystals in HSE06, plus any spin–orbit shift from r²SCAN in VASP, lined up by the atoms' potentials in each slab's middle, and followed to the interface along any field there.", "check_against_measurements": {"summary": "The barriers were compared with published measurements on 249 pairs, whatever face was measured and with a pair's two barriers related by its measured gap, and were 0.45 eV off for electrons and 0.53 for holes (root mean square), with the largest misses on wide gaps. Their differences between two substrates under one metal beat predicting none, though for electrons only narrowly without the gaps of over 5 eV, but those between two metals on one substrate didn't: they were 0.44 eV off against 0.38, though 70% of those measured at 0.2 eV or more had the right sign. The works were compared with those of 62 pairs, mostly from liquid drops on ceramics or glass and then raised by 28% (the median by which the solid metals' calculated surface energies exceed their liquids' measured surface tensions), and were 0.76 J/m² too high on average, most of all on nitrides, SiC and diamond, and their differences were worse than predicting none (1.04 against 0.54 J/m²). The dipole is unchecked. Where two metals' barriers were calculated to differ by 0.65 eV or more, the measured difference was typically a third of that, so a ranking of metals is the calculation's, and may not hold in real contacts. The 25 electron barriers that were calculated at 0.6 eV or less, with 1.5 eV or more for holes, were 0.5 eV too low on average. About a fifth of the library was added after this comparison: most of its magnets, ordered alloys and semimetals, every crystal of over 24 atoms, and those with Pr, Nd or a noble gas. Eleven electron barriers with those metals, seven of them Cr's, were then 0.77 eV off, or 0.43 without Cr on BN, which was 2.2 eV too low. Three more were stopped unfinished.", "properties": {"electron barrier": {"bar": "missed, with an error in a change of substrate of 0.63 eV, against a bar of 0.40 and 1.31 for predicting no change", "least_change_taken_as_resolved": "0.65 eV"}, "hole barrier": {"bar": "missed, with an error in a change of substrate of 0.80 eV, against a bar of 0.40 and 1.71 for predicting no change", "least_change_taken_as_resolved": "0.8 eV"}}, "failed": {"a barrier's change between two metals on one substrate": "an error of 0.44 eV, against a bar of 0.40 and 0.38 for predicting no change", "work of separation": "an error in a change of 1.04 J/m², against a bar of 0.45 and 0.54 for predicting no change"}}, "known_limit": "Against measurements of liquid metals on crystals with a gap, this method's works of separation did worse than predicting no change. They are those of ideal, clean faces, and can be many times the measured ones, above all on diamond, SiC and nitrides. Where our DFT code holds a lanthanide's 4f shell in the core, it uses pslibrary's PAW files with an added f projector. That projector was set by agreement with VASP, so a repeat in VASP isn't wholly independent.", "warnings": ["The 4f electrons of Gd are held in the core, as for a trivalent atom, by pslibrary's PAW files with an added f projector that was set by agreement with VASP.", "Only those faces of Gd₂O₃ that have small cells were tried, so it may have one of lower energy.", "Nothing tests how far the two crystals would react in time, or whether this interface could be grown. Other faces, endings or oxygen contents can give very different values."], "caution": "Some of these results are doubtful; see the notes after them.", "substrate": {"formula": "Gd2O3", "space_group": "Ia-3", "lattice_lengths_A": [10.717, 10.717, 10.717], "face": "(110)", "cells_in_the_ending": 1, "outer_planes_before_relaxing": "GdO₃, Gd₃O₂ at 0.4 Å, O at 0.6 Å, Gd₃O₃ at 2.1 Å", "on_the_relaxed_bare_face": "each element's outermost atom lies at a depth of 0.0 Å for O and 0.2 Å for Gd", "hse06_gap_eV": 5.39, "r2scan_rvv10_gap_without_spin_orbit_coupling_eV": 4.34, "spin_orbit_coupling_included": true, "bare_ionisation_energy_eV": 5.9, "bare_electron_affinity_eV": 0.5}, "film": {"formula": "Al", "space_group": "Fm-3m", "lattice_lengths_A": [3.978, 3.978, 3.978], "face": "(110)", "cells_in_the_ending": 1, "outer_planes_before_relaxing": "Al, Al at 1.4 Å, Al at 2.8 Å", "note": "The lattice lengths are the unstrained crystal's, and the bare levels the strained film's.", "bare_work_function_eV": 4.0}, "fit": "8 cells of Al(110) on 1 of Gd₂O₃(110), with [1-12] along [1-1-1], in 81.2 Å² and 172 atoms; the film is strained by −4.8% and −4.8% in the plane and +5.5% along its normal", "values": {"electron_barrier_eV": 0.69, "hole_barrier_eV": 4.7, "work_of_separation_J_per_m2": 1.67, "shortest_distance_across_A": 1.81, "interface_dipole_eV": 2.81}, "standard_errors": {"electron_barrier_eV": 0.04, "hole_barrier_eV": 0.04, "interface_dipole_eV": 0.06}, "definitions": {"electron_barrier_eV": "The substrate's conduction edge less the Fermi level.", "hole_barrier_eV": "The Fermi level less the substrate's valence edge.", "work_of_separation_J_per_m2": "The energy to part the interface into two relaxed slabs, with the film still strained.", "shortest_distance_across_A": "The shortest distance between an atom of the substrate and one of the film.", "interface_dipole_eV": "How far joining raises the film's levels against the substrate's, from where a common vacuum level puts them.", "standard_errors": "Rough allowances for tied endings, a field in a slab, charge in r²SCAN's bands or a semimetal's gap on the k-mesh. They aren't statistical, and leave out the method's own error."}, "search": ["the learned potential PET-MAD, with D3's dispersion, relaxed 32 placings of 2 pairs of endings, and has a work of separation of 1.86 J/m² for this one", "Gd₂O₃ ends, before relaxing and in one cell of its face, in GdO₃, Gd₃O₂ at 0.4 Å, O at 0.6 Å, Gd₃O₃ at 2.1 Å", "the potential has no spin, and was given Y in place of Gd"], "other_endings": ["in the same DFT with Gd₂O₃ ending in Gd₃O₃, GdO₃ at 0.4 Å, GdO₃ at 1.9 Å, Gd₃O₂ at 2.2 Å, which ranks 0.00 J/m² behind: electron barrier 0.77 eV, hole barrier 4.62 eV, dipole +2.94 eV and work of separation 1.67 J/m², with a bare ionisation energy of 5.69 eV for Gd₂O₃ and Al–O nearest across (its joined cell's furthest atom, of Al, moved 0.29 Å)", "another pair of endings ties with the first, in this ranking or in the potential's alone, so its values could have come first"], "bonding": "shortest distance across 1.81 Å (Al–O, the film's atom first); contacts within 1.17 times their covalent radii and 0.7 Å of both atoms' shortest: Al–O 7.4 per nm² at 1.81–1.93 Å, Al–Gd 9.9 per nm² at 3.09–3.57 Å", "structure": {"cell_A": [[9.281, 0.0, 0.0], [-3.094, 8.75, 0.0], [0.0, 0.0, 44.8]], "symbols": "Gd O O O Gd Gd O O O Gd O Gd O O Gd Gd O O Gd O Gd O O O Gd Gd O O O Gd O Gd O O Gd Gd O O Gd O Gd O O O Gd Gd O O O Gd O Gd O O Gd Gd O O Gd O Gd O O O Gd Gd O O O Gd O Gd O O Gd Gd O O Gd O Gd O O O Gd Gd O O O Gd O Gd O O Gd Gd O O Gd O Al Al Al Al Al Al Al Al Al Al Al Al Al Al Al Al Al Al Al Al Al Al Al Al Al Al Al Al Al Al Al Al Al Al Al Al Al Al Al Al Al Al Al Al Al Al Al Al Al Al Al Al Al Al Al Al Al Al Al Al Al Al Al Al Al Al Al Al Al Al Al Al", "substrate_atoms": 100, "positions_from_the_learned_potential_A": [[1.77, 5.19, 7.13], [5.5, 8.12, 7.1], [5.23, 0.87, 7.06], [3.97, 5.2, 7.18], [4.45, 2.97, 7.32], [-1.78, 7.34, 7.33], [6.57, 3.3, 7.46], [2.1, 3.13, 7.4], [-0.42, 5.6, 7.29], [7.39, 1.2, 7.48], [-0.76, 8.65, 8.66], [4.45, 6.7, 8.68], [2.08, 6.52, 8.8], [-0.49, 2.3, 8.95], [-1.51, 4.33, 8.91], [1.52, 8.74, 8.98], [6.69, 6.4, 9.09], [4.06, 2.18, 9.33], [1.71, 2.02, 9.26], [6.86, 0.11, 9.32], [-1.33, 7.49, 10.68], [6.68, 3.29, 10.72], [4.11, 5.67, 10.7], [-0.48, 5.33, 10.81], [1.74, 5.74, 10.9], [7.92, 1.39, 10.89], [2.07, 3.52, 10.96], [0.83, 7.92, 11.04], [0.86, 0.79, 11.06], [4.46, 3.44, 11.12], [3.95, 8.74, 12.41], [7.54, 4.51, 12.49], [-2.35, 6.8, 12.5], [3.83, 1.87, 12.63], [4.64, 6.56, 12.73], [1.55, 2.19, 12.73], [-0.74, 2.5, 12.82], [2.35, 6.32, 12.95], [1.74, 8.61, 12.96], [5.33, 4.38, 13.05], [7.93, 0.96, 14.38], [2.24, 3.55, 14.46], [-0.86, 5.19, 14.47], [1.01, 0.88, 14.55], [-1.74, 7.38, 14.62], [4.45, 3.01, 14.62], [0.49, 7.81, 14.69], [5.18, 7.49, 14.77], [5.7, 1.11, 14.79], [1.35, 5.61, 14.86], [5.45, 4.3, 16.2], [1.35, 2.32, 16.28], [8.27, 2.14, 16.29], [2.6, 6.7, 16.42], [4.64, 0.0, 16.52], [-1.55, 4.38, 16.52], [3.58, 2.05, 16.61], [-2.08, 6.61, 16.74], [4.83, 6.43, 16.75], [0.74, 4.45, 16.84], [4.83, 3.14, 18.17], [0.49, 7.64, 18.24], [1.01, 1.26, 18.26], [5.7, 0.94, 18.34], [7.93, 1.37, 18.41], [1.74, 5.74, 18.41], [5.18, 7.87, 18.48], [7.04, 3.56, 18.56], [3.95, 5.2, 18.58], [-1.74, 7.79, 18.65], [0.86, 4.39, 19.98], [4.43, 0.14, 19.98], [3.82, 2.42, 20.05], [6.93, 6.25, 20.22], [1.56, 2.21, 20.19], [4.64, 6.55, 20.22], [2.35, 6.9, 20.41], [8.58, 1.95, 20.53], [-1.34, 4.24, 20.45], [2.23, 0.03, 20.68], [1.73, 5.32, 21.91], [5.33, 7.88, 22.0], [5.31, 0.84, 21.94], [4.07, 5.22, 22.02], [4.45, 3.03, 22.12], [-1.75, 7.36, 22.16], [6.7, 3.39, 22.18], [2.08, 3.13, 22.22], [-0.49, 5.48, 22.31], [7.49, 1.17, 22.32], [-0.85, 8.62, 23.91], [4.48, 6.61, 23.69], [2.13, 6.49, 23.86], [-0.64, 2.15, 23.99], [-1.53, 4.34, 23.89], [1.48, 8.68, 23.8], [6.68, 6.32, 24.04], [3.91, 2.07, 24.1], [1.61, 2.06, 24.0], [3.71, 8.7, 24.14], [3.78, 2.02, 37.74], [1.46, 8.59, 36.28], [3.78, 8.59, 34.77], [1.46, 8.59, 33.29], [3.78, 2.03, 31.8], [1.46, 8.59, 30.35], [3.8, 1.99, 28.86], [1.44, 8.55, 27.2], [3.93, 2.09, 25.93], [8.42, 2.02, 37.74], [6.1, 8.59, 36.28], [-0.86, 8.59, 34.77], [6.1, 8.59, 33.29], [8.42, 2.03, 31.8], [6.1, 8.59, 30.34], [8.46, 2.01, 28.86], [6.1, 8.6, 27.29], [8.44, 2.04, 25.88], [-0.86, 8.59, 37.74], [-0.09, 6.4, 36.28], [2.23, 6.4, 34.77], [-0.09, 6.4, 33.29], [-0.86, 8.59, 31.8], [-0.1, 6.4, 30.32], [-0.85, 8.58, 28.84], [-0.14, 6.42, 27.31], [-0.89, 8.48, 25.81], [2.23, 6.4, 37.74], [3.01, 4.21, 36.28], [5.33, 4.21, 34.77], [3.01, 4.22, 33.29], [2.23, 6.4, 31.8], [3.0, 4.22, 30.31], [2.19, 6.42, 28.84], [3.01, 4.22, 27.41], [2.1, 6.28, 25.71], [3.78, 8.59, 37.74], [4.55, 6.4, 36.28], [6.87, 6.4, 34.77], [4.55, 6.4, 33.29], [3.78, 8.59, 31.8], [4.54, 6.4, 30.33], [3.77, 8.57, 28.86], [4.43, 6.46, 27.22], [3.77, 8.68, 25.94], [6.87, 6.4, 37.74], [7.65, 4.21, 36.28], [0.69, 4.21, 34.77], [7.65, 4.22, 33.29], [6.87, 6.4, 31.8], [7.65, 4.22, 30.31], [6.83, 6.42, 28.85], [7.63, 4.22, 27.31], [6.77, 6.43, 25.89], [0.68, 4.21, 37.74], [1.46, 2.02, 36.28], [3.78, 2.03, 34.77], [1.46, 2.03, 33.29], [0.69, 4.22, 31.8], [1.47, 2.03, 30.33], [0.68, 4.2, 28.85], [1.55, 1.94, 27.24], [0.71, 4.18, 26.11], [5.32, 4.21, 37.74], [6.1, 2.02, 36.28], [8.42, 2.03, 34.77], [6.1, 2.03, 33.29], [5.33, 4.22, 31.8], [6.11, 2.03, 30.32], [5.33, 4.24, 28.84], [6.15, 2.02, 27.41], [5.3, 4.25, 26.04]], "relaxed_positions_A": [[1.77, 5.19, 7.13], [5.5, 8.12, 7.1], [5.23, 0.87, 7.06], [3.97, 5.2, 7.18], [4.45, 2.97, 7.32], [-1.78, 7.34, 7.33], [6.57, 3.3, 7.46], [2.1, 3.13, 7.4], [-0.42, 5.6, 7.29], [7.39, 1.2, 7.48], [-0.76, 8.65, 8.66], [4.45, 6.7, 8.68], [2.08, 6.52, 8.8], [-0.49, 2.3, 8.95], [-1.51, 4.33, 8.91], [1.52, 8.74, 8.98], [6.69, 6.4, 9.09], [4.06, 2.18, 9.33], [1.71, 2.02, 9.26], [6.86, 0.11, 9.32], [-1.33, 7.49, 10.68], [6.68, 3.29, 10.72], [4.11, 5.67, 10.7], [-0.48, 5.33, 10.81], [1.74, 5.74, 10.9], [7.92, 1.39, 10.89], [2.07, 3.52, 10.96], [0.83, 7.92, 11.04], [0.86, 0.79, 11.06], [4.46, 3.44, 11.12], [3.95, 8.74, 12.41], [7.54, 4.51, 12.49], [-2.35, 6.8, 12.5], [3.83, 1.87, 12.63], [4.64, 6.56, 12.73], [1.55, 2.19, 12.73], [-0.74, 2.5, 12.82], [2.35, 6.32, 12.95], [1.74, 8.61, 12.96], [5.33, 4.38, 13.05], [7.93, 0.96, 14.38], [2.24, 3.55, 14.46], [-0.86, 5.19, 14.47], [1.01, 0.88, 14.55], [-1.74, 7.38, 14.62], [4.45, 3.01, 14.62], [0.49, 7.81, 14.69], [5.18, 7.49, 14.77], [5.7, 1.11, 14.79], [1.35, 5.61, 14.86], [5.45, 4.3, 16.2], [1.35, 2.32, 16.28], [8.27, 2.14, 16.29], [2.6, 6.7, 16.42], [4.64, 0.0, 16.52], [-1.55, 4.38, 16.52], [3.58, 2.05, 16.61], [-2.08, 6.61, 16.74], [4.83, 6.43, 16.75], [0.74, 4.45, 16.84], [4.83, 3.14, 18.17], [0.49, 7.64, 18.24], [1.01, 1.26, 18.26], [5.7, 0.94, 18.34], [7.93, 1.37, 18.41], [1.74, 5.74, 18.41], [5.18, 7.87, 18.48], [7.04, 3.56, 18.56], [3.95, 5.2, 18.58], [-1.74, 7.79, 18.65], [0.85, 4.38, 19.99], [4.43, 0.15, 20.05], [3.85, 2.44, 20.09], [6.93, 6.26, 20.22], [1.56, 2.2, 20.26], [4.64, 6.55, 20.29], [2.34, 6.89, 20.42], [8.56, 1.93, 20.53], [-1.35, 4.23, 20.53], [2.24, 0.02, 20.67], [1.72, 5.33, 21.99], [5.34, 7.86, 22.06], [5.3, 0.82, 22.03], [4.07, 5.23, 22.06], [4.47, 3.03, 22.25], [-1.74, 7.38, 22.25], [6.72, 3.38, 22.25], [2.07, 3.13, 22.28], [-0.51, 5.49, 22.36], [7.5, 1.15, 22.43], [-0.88, 8.65, 24.01], [4.51, 6.57, 23.81], [2.14, 6.44, 23.97], [-0.68, 2.13, 24.1], [-1.54, 4.34, 24.05], [1.46, 8.64, 23.93], [6.73, 6.39, 24.16], [3.93, 2.08, 24.22], [1.59, 2.1, 24.14], [3.73, 8.68, 24.25], [3.77, 2.02, 38.01], [1.45, 8.59, 36.54], [3.77, 8.59, 35.03], [1.45, 8.59, 33.56], [3.77, 2.03, 32.07], [1.46, 8.59, 30.55], [3.81, 1.99, 29.02], [1.46, 8.55, 27.34], [3.9, 2.07, 26.06], [8.41, 2.02, 38.01], [6.09, 8.59, 36.54], [-0.87, 8.59, 35.03], [6.09, 8.59, 33.56], [8.42, 2.03, 32.07], [6.1, 8.59, 30.54], [8.43, 2.02, 29.02], [6.1, 8.6, 27.45], [8.43, 2.02, 26.0], [-0.87, 8.59, 38.01], [-0.09, 6.4, 36.54], [2.23, 6.4, 35.03], [-0.09, 6.4, 33.56], [-0.87, 8.59, 32.07], [-0.1, 6.4, 30.54], [-0.85, 8.58, 29.01], [-0.13, 6.43, 27.42], [-0.89, 8.52, 25.94], [2.23, 6.4, 38.01], [3.0, 4.21, 36.54], [5.32, 4.21, 35.03], [3.0, 4.22, 33.56], [2.23, 6.4, 32.07], [3.0, 4.22, 30.51], [2.19, 6.42, 29.0], [3.02, 4.21, 27.52], [2.13, 6.27, 25.84], [3.77, 8.59, 38.01], [4.55, 6.4, 36.54], [6.87, 6.4, 35.03], [4.55, 6.4, 33.56], [3.77, 8.59, 32.07], [4.54, 6.41, 30.53], [3.76, 8.59, 29.01], [4.45, 6.46, 27.38], [3.78, 8.66, 26.05], [6.87, 6.4, 38.01], [7.64, 4.21, 36.54], [0.68, 4.21, 35.03], [7.64, 4.22, 33.56], [6.87, 6.4, 32.07], [7.64, 4.22, 30.54], [6.85, 6.42, 29.01], [7.61, 4.24, 27.41], [6.79, 6.47, 26.01], [0.68, 4.21, 38.01], [1.45, 2.02, 36.54], [3.77, 2.03, 35.03], [1.45, 2.03, 33.56], [0.68, 4.22, 32.07], [1.46, 2.03, 30.53], [0.66, 4.22, 29.02], [1.53, 1.95, 27.42], [0.71, 4.18, 26.24], [5.32, 4.21, 38.01], [6.09, 2.02, 36.54], [8.41, 2.03, 35.03], [6.09, 2.03, 33.56], [5.32, 4.22, 32.07], [6.1, 2.04, 30.55], [5.34, 4.22, 29.01], [6.13, 2.03, 27.49], [5.28, 4.25, 26.08]], "largest_force_eV_per_A": 0.023}, "notes_on_the_results": {"warnings": ["The slab of Gd₂O₃ carries a field, by which its levels are put 0.27 eV lower at the interface than in its middle. The values are less sure for that."]}, "run_times": ["structure search with the learned potential PET-MAD and D3 (172 atoms): 244 s on 16 vCPUs (Intel Xeon).", "r²SCAN+rVV10 potentials and edges of a bulk crystal in our DFT code (40 atoms): 15 s on 16 vCPUs (AMD EPYC).", "HSE06 band edges of a bulk crystal in our DFT code (40 atoms): 206 s on 60 vCPUs (AMD EPYC).", "r²SCAN+rVV10 relaxation of a slab in our DFT code, 4 runs (100 to 172 atoms): 271 to 2,090 s each on 16 vCPUs (AMD EPYC, Intel Xeon).", "r²SCAN+rVV10 single point of a slab in our DFT code, 4 runs (100 to 172 atoms): 256 to 2,630 s each on 16 vCPUs (AMD EPYC, Intel Xeon).", "r²SCAN+rVV10 relaxation of a slab in our DFT code (72 atoms): 60 s on 16 vCPUs (AMD EPYC).", "r²SCAN+rVV10 single point of a slab in our DFT code (72 atoms): 48 s on 16 vCPUs (AMD EPYC)."]}